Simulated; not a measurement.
{"formula": "Ti5Ru6As", "space_group": "Immm", "property": "plasma frequency and Fermi velocity", "method": {"name": "r²SCAN", "program": "The DFT code and BoltzTraP2 26.3.1", "known_error": "In our tests on 28 metals, its plasma frequencies missed the measured ones by 13% in the median and were mostly too high, most of all in the magnets Fe and FeSn, at 1.7 and 2.6 times the measured."}, "notes": ["BoltzTraP2 interpolated the bands from 192 irreducible k-points. The sums over the Fermi surface are at 300 K, without spin–orbit coupling. The plasma frequency is Drude's, unscreened. All electrons are taken to have one mean free path λ, which isn't calculated. Correlations that make electrons heavier are left out."], "structure": {"cell": {"a": 4.311, "b": 6.099, "c": 12.963}, "sites": [["Ti", "2a", 0, 0, 0], ["Ti", "4i", 0, 0, 0.3341], ["Ti", "4j", 0.5, 0, 0.1676], ["Ru", "4h", 0, 0.2489, 0.5], ["Ru", "8l", 0, 0.251, 0.1658], ["As", "2d", 0.5, 0, 0.5]], "relaxed_in": "r²SCAN", "starting_structure": "a guess, made by putting other elements into another crystal's structure, and relaxing or resizing it with learned potentials"}, "values": {"plasma_frequency_eV": 2.6, "rms_fermi_velocity_1e5_m_per_s": 4.12, "resistivity_times_mean_free_path_1e-16_ohm_m2": 32.1, "lowest_plasma_frequency_eV": 2.23, "highest_plasma_frequency_eV": 3.1, "resistivity_times_mean_free_path_along_best_axis_1e-16_ohm_m2": 24.0, "resistivity_times_mean_free_path_along_worst_axis_1e-16_ohm_m2": 41.4}, "ground_state": {"method": "r²SCAN", "program": "dft", "energy_above_hull_meV_per_atom": 17, "magnetic_order": "none"}, "notes_on_the_results": {"notes": ["The plasma frequency is 3.10 eV along b, 2.37 along c and 2.23 along a, with a root mean square of 2.60. On their own k-mesh, these sums have 0.22 states per eV and atom at the Fermi level.", "The resistivity times λ is 24.0 × 10⁻¹⁶ Ω m² along b, 36.2 along c and 41.4 along a, with a harmonic mean of 32.1."]}, "run_times": {"this_property": ["r²SCAN single point with band energies, 3 runs (12 atoms, 243 k-points): from 9 s (bands at 93 k-points) to 28 s (bands at 320 k-points) on 16 vCPUs (AMD EPYC), summing to 48 s.", "BoltzTraP2, band interpolation and Boltzmann transport, 2 runs (12 atoms, 7 bands): 3 s (192 irreducible k-points) and 4 s (93 irreducible k-points) on 4 vCPUs (AMD EPYC).", "Together these used 13 vCPU-minutes."]}}